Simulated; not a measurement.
{"series": "Adsorption of the hydrides of group 15 on bare MgO(100)", "what_changes": "the element", "about": "These values are gathered from the members' own records, and the series may have further members that aren't given here. A pair of members is compared in the methods that have both. The methods disagree on it if two put it in opposite orders, each by more than any stated margin, and it's otherwise too close to tell if one is within that margin. Signs are counted likewise. A percentage is null where the mean size is within the margin. Agreement between methods doesn't show that they're right.", "quantities": [{"quantity": "adsorption energy, in eV", "methods_and_checks": ["Plane-wave PAW DFT, with one adsorbate in a periodic slab's cell. A learned potential proposed the poses, r²SCAN+rVV10 relaxed the best, and the other functionals took its lowest structure, which they relaxed again on metals and left as it was elsewhere, so another form may be lower in them. Each value is for the lowest structure found in which the adsorbate stays whole, counted from the clean slab and the free adsorbate, and is negative for binding. A member that reacted in every start, or in effect in its lowest structure, is missing. Reactions weren't searched for and no barrier was calculated, so a member with no remark on a lower product may be only metastable too. Members can also differ in their cell, as each one's coverage shows, and unlike surfaces in their slab's thickness and in how fully they're ended."], "members": [{"member": "NH3", "note": "0.7 per nm²; N bonded to the surface's Mg at 2.23 Å", "r²SCAN+rVV10": -0.67, "rev-vdW-DF2": -0.57, "RPBE-D3": -0.62, "HSE06-D3": -0.68, "ωB97M-V": -0.65}, {"member": "PH3", "note": "0.7 per nm²; P bonded to the surface's Mg at 2.87 Å; its class is unchecked against measurements", "r²SCAN+rVV10": -0.34, "rev-vdW-DF2": -0.27, "RPBE-D3": -0.37, "HSE06-D3": -0.48, "ωB97M-V": -0.34}, {"member": "AsH3", "note": "0.7 per nm²; As partly bonded to the surface's Mg at 3.02 Å; its class is unchecked against measurements", "r²SCAN+rVV10": -0.32, "rev-vdW-DF2": -0.24, "RPBE-D3": -0.4, "HSE06-D3": -0.49, "ωB97M-V": -0.33}], "agreement": {"margin": 0.05, "all methods": {"on_each_member's_sign": {"agree": 3, "disagree": 0}, "on_each_pair's_order": {"agree": 2, "disagree": 0, "too_close_to_tell": 1}}, "rev-vdW-DF2 against r²SCAN+rVV10": {"on_each_member's_sign": {"agree": 3, "disagree": 0}, "on_each_pair's_order": {"agree": 2, "disagree": 0, "too_close_to_tell": 1}, "mean_difference": 0.0833, "mean_absolute_difference_as_percent_of_the_mean_size": 18.8, "mean_absolute_difference_in_changes_between_members_as_percent_of_their_mean_size": 8.6}, "RPBE-D3 against r²SCAN+rVV10": {"on_each_member's_sign": {"agree": 3, "disagree": 0}, "on_each_pair's_order": {"agree": 2, "disagree": 0, "too_close_to_tell": 1}, "mean_difference": -0.02, "mean_absolute_difference_as_percent_of_the_mean_size": 12.0, "mean_absolute_difference_in_changes_between_members_as_percent_of_their_mean_size": 37.1}, "HSE06-D3 against r²SCAN+rVV10": {"on_each_member's_sign": {"agree": 3, "disagree": 0}, "on_each_pair's_order": {"agree": 2, "disagree": 0, "too_close_to_tell": 1}, "mean_difference": -0.107, "mean_absolute_difference_as_percent_of_the_mean_size": 24.1, "mean_absolute_difference_in_changes_between_members_as_percent_of_their_mean_size": 45.7}, "ωB97M-V against r²SCAN+rVV10": {"on_each_member's_sign": {"agree": 3, "disagree": 0}, "on_each_pair's_order": {"agree": 2, "disagree": 0, "too_close_to_tell": 1}, "mean_difference": 0.00333, "mean_absolute_difference_as_percent_of_the_mean_size": 2.3, "mean_absolute_difference_in_changes_between_members_as_percent_of_their_mean_size": 8.6}}}]}